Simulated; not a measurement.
{"property": "how strain changes a point defect's energies", "host": "α-quartz", "formula": "SiO2", "defect": "B on a site of Si paired with N on a site of O", "symbol": "B_Si–N_O", "method": "Plane-wave PAW DFT, in a supercell of 144 sites with one k-point away from Γ, Gaussian smearing of 0.01 eV and no symmetry, at 0 K and without vibrations, dispersion or spin–orbit coupling. Each charge starts from its own lowest site, structure and spin, which a search of many sites, rebonded shapes and random moves had found in r²SCAN and HSE06, without strain and with an older build. HSE06 relaxed the atoms to 0.005 eV/Å without strain, and to 0.01 at each strain of the series. DD-r²SCAN and r²SCAN each moved the atoms again, without strain. Each method has its own lattice and elastic constants, and its cutoff's middle is 510 eV in HSE06, 570 eV in DD-r²SCAN and 570 eV in r²SCAN. DD-r²SCAN is a dielectric-dependent global hybrid on r²SCAN, whose 41.7% of exact exchange is the inverse of r²SCAN's optical permittivity. G₀W₀ gives only the slope of the host's gap, on r²SCAN's orbitals and lattice and among 4×4×2 k-points, and warned that its gap or screening isn't converged. Each relaxed cell was searched for lower electronic states, with an open shell's net spin held. A strained one starts from the unstrained structure and magnetic order, so another form may come lower under strain. Dipoles come from the stress less the perfect supercell's, averaged over the defect's own symmetry. Charged formation energies have Kumagai and Oba's correction, with r²SCAN's static permittivity and its slope in the strain. Their dipoles take the band edge's own slope, in place of the program's estimated offset.", "known_error": "Against measurements, and as a share of their mean size, HSE06 missed the volumes of 12 dopants in Si, Ge, GaAs and diamond by 20% on average, the pressure shifts of 16 levels in Si, Ge, GaAs and InP by 19%, and the traceless dipoles of 6 defects in Si and diamond by 26%, with every clear sign right. Most of those levels' shifts are largely the band's own. No other host was checked, and so no oxide or nitride.", "definitions": "Strain and stress are positive in tension. The conventional cell's a lies along x and its b in the plane of x and y, and tensors are listed as xx, yy, zz, yz, xz and xy. The elastic dipole is minus the formation energy's slope in the strain, with the atoms' chemical potentials fixed. The relaxation volume is that energy's slope in the pressure, where 1 Å³ is 6.24 meV/GPa. It's the crystal's change of volume at a fixed number of sites. An atom's listed neighbours are only its nearest, and may leave out bonds that are over about a tenth longer. A charged defect's values depend on where its electrons go, and have the Fermi level tied to the valence band's top unless they name the conduction band. Where a strain splits either edge, dipoles and slopes take its mean, while the series takes the highest valence state and the lowest conduction one. Under biaxial strain the crystal is a film on the named plane with a free face, and under uniaxial stress a bar along the named direction with free sides, both by linear elasticity. Slopes are for the printed orientation under each equivalent plane or direction. The series takes at each sign the one that lowers the energy most, as if the defect could turn. Each charge is oriented and turned by itself, so the difference of two charges' printed slopes needn't be a level's. The values hold only for the printed form and its copies under the host's symmetry. Any form on an unlike site or along an unlike bond wasn't strained, though it can lie close in energy and have slopes of the other sign.", "notes": ["In this host relaxation volumes, and the slopes that follow from them, can depend on the supercell's size. In r²SCAN a larger supercell changed 5 of 14 tested states' relaxation volumes in this host by 12 to 26%.", "A charged state's volume from the pressure series' energies is rough in this host. A level that involves a strongly relaxed state can depend on the cell. ", "At the charge 0: Another spin lay close in the search, so the spin is uncertain.", "By the search it can also take the charge -2, +2 and +3, at which it wasn't strained.", "All the methods share a supercell and k-point that needn't have the host's symmetry. Where an unpaired electron has nearly equal orbitals to choose from, that can pick one or turn the dipole."], "host_crystal": {"space_group": "P3_221", "a_b_c_Å": {"HSE06": [4.982, 4.982, 5.467], "DD-r²SCAN": [4.904, 4.904, 5.392], "r²SCAN": [4.919, 4.919, 5.416]}, "volume_per_atom_Å3": {"HSE06": 13.06, "DD-r²SCAN": 12.48, "r²SCAN": 12.61}, "bulk_modulus_GPa": {"HSE06": 32, "DD-r²SCAN": 36, "r²SCAN": 38}, "elastic_constants_in_HSE06_GPa": {"C11": 87, "C12": -3, "C13": 7, "C14": 20, "C24": -20, "C33": 94, "C44": 55, "C56": 20, "C66": 45}, "band_gap_eV": {"HSE06": 7.7, "DD-r²SCAN": 10.63, "r²SCAN": 6.61}, "gap_under_pressure_meV_per_GPa": {"HSE06": 105.0, "DD-r²SCAN": 129.0, "r²SCAN": 93.1, "G₀W₀": 77.2}, "dipole_to_add_per_unit_charge_for_the_conduction_band_in_HSE06_eV": [3.5, 3.5, 3.0, 0.0, 0.0, 0.0]}, "states": [{"charge": 1, "net_spin_μB": 1, "structure_in_HSE06": {"point_group_within_0.04_Å": "1", "in_words": "One N lies between the sites, with 1 O at 1.32 Å, 1 B at 1.54 Å and 1 Si at 1.91 Å. One B has 2 O at 1.33 Å and 1 N at 1.54 Å, and lies 0.55 Å from a site of Si, which in the perfect crystal has 4 neighbours at a mean 1.61 Å. One O lies between the sites, with 2 Si at 1.60 to 1.65 Å. A site of O, which in the perfect crystal has 2 neighbours at a mean 1.61 Å, is empty, with 1 Si at 1.38 Å and 1 B at 1.85 Å from its middle. A site of O, which in the perfect crystal has 2 neighbours at a mean 1.61 Å, is empty, with 1 Si at 1.43 Å and 1 Si at 1.95 Å from its middle. The host's other largest moves are O by 0.69 Å, O by 0.68 Å, O by 0.56 Å and Si by 0.37 Å. The largest moments, in μB, are 0.58 on N and 0.28 on O.", "nearest_atoms_Å": ["N -1.42 -0.07 -0.36", "B -1.78 -0.21 1.13", "O 1.37 0.20 -0.07", "O -2.48 0.29 -1.06", "O -1.61 0.87 1.88", "O -2.32 -1.38 1.45", "Si 0.28 0.07 -1.22", "Si 2.86 -0.10 0.59", "O 4.01 -0.27 -0.52", "O 6.63 0.22 -0.17"]}, "Bader_charges_and_volumes_in_HSE06": "N -0.77 e and 13.3 Å³; B +2.40 e and 1.8 Å³; O -1.67 e and 18.6 Å³; the perfect host's O -1.68 e and 18.2 Å³; the perfect host's Si +3.35 e and 2.7 Å³", "elastic_dipole_eV": {"HSE06": [-22.4, 2.1, 3.2, -4.4, 2.1, 0.7], "DD-r²SCAN": [-21.4, 1.9, 4.4, -5.8, 2.0, 0.5], "r²SCAN": [-18.6, 1.8, 4.8, -5.8, 1.7, 0.4]}, "relaxation_volume_Å3": {"HSE06": -31.6, "DD-r²SCAN": -25.6, "r²SCAN": -20.0}, "relaxation_volume_with_the_Fermi_level_at_the_conduction_band_Å3": {"HSE06": -14.8, "DD-r²SCAN": -4.9, "r²SCAN": -5.1}, "slopes_of_the_formation_energy": {"meV_per_%_of_biaxial_strain": {"(0 0 1)": {"HSE06": 208, "DD-r²SCAN": 202, "r²SCAN": 179}}, "meV_per_%_of_strain_under_uniaxial_stress": {"[1 0 0]": {"HSE06": 211, "DD-r²SCAN": 196, "r²SCAN": 173}, "[1 1 0]": {"HSE06": 44, "DD-r²SCAN": 33, "r²SCAN": 26}, "[0 1 0]": {"HSE06": 43, "DD-r²SCAN": 29, "r²SCAN": 25}}}}, {"charge": 0, "net_spin_μB": 2, "structure_in_HSE06": {"point_group_within_0.04_Å": "1", "in_words": "One B has 3 O at 1.42 to 1.43 Å and 1 N at 1.65 Å, and lies 0.21 Å from a site of Si, which in the perfect crystal has 4 neighbours at a mean 1.61 Å. One N has 1 B at 1.65 Å and 1 Si at 1.79 Å, and lies 0.22 Å from a site of O, which in the perfect crystal has 2 neighbours at a mean 1.61 Å. The largest moments, in μB, are 1.58 on N, 0.10 on O and 0.10 on Si.", "nearest_atoms_Å": ["B 0.57 0.22 -0.56", "N -0.63 -0.17 0.50", "O 1.74 0.42 0.23", "O 0.59 -0.84 -1.51", "O 0.03 1.45 -1.06", "Si -2.15 0.04 1.42"]}, "Bader_charges_and_volumes_in_HSE06": "B +2.45 e and 1.2 Å³; N -0.89 e and 17.6 Å³", "elastic_dipole_eV": {"HSE06": [-0.7, -2.3, -2.0, -0.3, -1.0, 1.0], "DD-r²SCAN": [-0.3, -2.4, -1.9, -0.4, -1.3, 0.9], "r²SCAN": [-0.7, -2.3, -2.4, -0.2, -0.8, 0.9]}, "relaxation_volume_Å3": {"HSE06": -8.2, "DD-r²SCAN": -6.8, "r²SCAN": -7.3}, "slopes_of_the_formation_energy": {"meV_per_%_of_biaxial_strain": {"(0 0 1)": {"HSE06": 26, "DD-r²SCAN": 24, "r²SCAN": 24}}, "meV_per_%_of_strain_under_uniaxial_stress": {"[1 0 0]": {"HSE06": 3, "DD-r²SCAN": -3, "r²SCAN": 0}, "[1 1 0]": {"HSE06": 5, "DD-r²SCAN": 3, "r²SCAN": 3}, "[0 1 0]": {"HSE06": 30, "DD-r²SCAN": 31, "r²SCAN": 27}}}}, {"charge": -1, "net_spin_μB": 1, "structure_in_HSE06": {"point_group_within_0.04_Å": "1", "in_words": "One B has 3 O at 1.47 Å and 1 N at 1.53 Å, and lies on a site of Si, which in the perfect crystal has 4 neighbours at a mean 1.61 Å. One N has 1 B at 1.53 Å and 1 Si at 1.69 Å, and lies 0.21 Å from a site of O, which in the perfect crystal has 2 neighbours at a mean 1.61 Å. The largest moments, in μB, are 0.76 on N.", "nearest_atoms_Å": ["B 0.43 0.27 -0.59", "N -0.48 -0.22 0.53", "O -0.02 1.52 -1.22", "O 0.46 -0.79 -1.62", "O 1.76 0.52 -0.03", "Si -2.01 0.07 1.19"]}, "Bader_charges_and_volumes_in_HSE06": "B +2.43 e and 1.2 Å³; N -1.59 e and 19.6 Å³", "elastic_dipole_eV": {"HSE06": [-1.9, -2.0, -4.0, 0.3, -0.5, 1.6], "DD-r²SCAN": [-1.8, -1.9, -4.2, 0.4, -0.6, 1.6], "r²SCAN": [-1.8, -1.8, -4.1, 0.2, -0.4, 1.5]}, "relaxation_volume_Å3": {"HSE06": -12.8, "DD-r²SCAN": -11.1, "r²SCAN": -10.2}, "relaxation_volume_with_the_Fermi_level_at_the_conduction_band_Å3": {"HSE06": -29.7, "DD-r²SCAN": -31.8, "r²SCAN": -25.1}, "slopes_of_the_formation_energy": {"meV_per_%_of_biaxial_strain": {"(0 0 1)": {"HSE06": 34, "DD-r²SCAN": 30, "r²SCAN": 26}}, "meV_per_%_of_strain_under_uniaxial_stress": {"[1 0 0]": {"HSE06": 17, "DD-r²SCAN": 14, "r²SCAN": 11}, "[1 1 0]": {"HSE06": 0, "DD-r²SCAN": -5, "r²SCAN": -6}, "[0 1 0]": {"HSE06": 32, "DD-r²SCAN": 30, "r²SCAN": 28}}}}], "levels": [{"transition": "(+1/0)", "notes": ["These charges' lowest forms are different centres, on unlike sites, along unlike axes or with their parts exchanged. So this level and its shifts hold only if the defect can move from one to the other."], "above_the_valence_band_eV": {"HSE06": 2.33, "DD-r²SCAN": 3.75, "r²SCAN": 1.46}, "growth_of_its_distance_from_the_valence_band_meV_per_GPa": {"HSE06": 146, "DD-r²SCAN": 117, "r²SCAN": 80}, "growth_of_its_distance_from_the_conduction_band_meV_per_GPa": {"HSE06": -41, "DD-r²SCAN": 12, "r²SCAN": 13}}, {"transition": "(0/-1)", "above_the_valence_band_eV": {"HSE06": 3.43, "DD-r²SCAN": 5.23, "r²SCAN": 2.55}, "growth_of_its_distance_from_the_valence_band_meV_per_GPa": {"HSE06": -29, "DD-r²SCAN": -27, "r²SCAN": -18}, "growth_of_its_distance_from_the_conduction_band_meV_per_GPa": {"HSE06": 134, "DD-r²SCAN": 156, "r²SCAN": 111}}], "agreement_of_the_methods": "Each of the defect's volumes and slopes has 3 methods. Of the 18 that aren't close to zero, they differ on the sign of 1 (the shift of (+1/0) from the conduction band), and their range is a median 26% of the largest size. They agree on the order of the charges' volumes.", "series_in_HSE06": {"hydrostatic_pressure": {"volume_change_%": [-1.5, 0.0, 1.5], "pressure_GPa": [0.52, 0.0, -0.45], "band_gap_eV": [7.754, 7.702, 7.649], "charge_+1": {"change_in_formation_energy_meV": [-92, 0, 106], "the_same_at_the_conduction_band_meV": [-40, 0, 53], "mean_distance_from_N_to_its_1_nearest_O_Å": [1.321, 1.322, 1.324], "mean_distance_from_B_to_its_2_nearest_O_Å": [1.327, 1.327, 1.328]}, "charge_0": {"change_in_formation_energy_meV": [-25, 0, 25], "mean_distance_from_B_to_its_3_nearest_O_Å": [1.424, 1.425, 1.425], "mean_distance_from_N_to_its_1_nearest_B_Å": [1.642, 1.648, 1.654]}, "charge_-1": {"change_in_formation_energy_meV": [-37, 0, 34], "mean_distance_from_B_to_its_3_nearest_O_Å": [1.473, 1.473, 1.474], "mean_distance_from_N_to_its_1_nearest_B_Å": [1.53, 1.53, 1.531]}, "(+1/0)_between_different_centres_above_the_valence_band_eV": [2.396, 2.33, 2.249], "(0/-1)_above_the_valence_band_eV": [3.414, 3.427, 3.436]}, "biaxial_strain_on_(0 0 1)": {"strain_%": [-2.0, -1.0, 0.0, 1.0, 2.0], "stress_GPa": [-1.82, -0.88, 0.0, 0.78, 1.53], "volume_change_per_unit_strain": 1.85, "band_gap_eV": [7.834, 7.768, 7.702, 7.633, 7.55], "rise_of_the_valence_top_beyond_its_mean_slope_meV": [-1, -1, 0, 4, 21], "charge_+1": {"change_in_formation_energy_meV": [-396, -204, 0, 222, 481], "the_same_at_the_conduction_band_meV": [-265, -138, 0, 152, 329], "mean_distance_from_N_to_its_1_nearest_O_Å": [1.318, 1.32, 1.322, 1.325, 1.328], "mean_distance_from_B_to_its_2_nearest_O_Å": [1.326, 1.327, 1.327, 1.328, 1.329]}, "charge_0": {"change_in_formation_energy_meV": [-56, -27, 0, 27, 56], "mean_distance_from_B_to_its_3_nearest_O_Å": [1.424, 1.425, 1.425, 1.425, 1.426], "mean_distance_from_N_to_its_1_nearest_B_Å": [1.637, 1.642, 1.648, 1.655, 1.66]}, "charge_-1": {"change_in_formation_energy_meV": [-65, -33, 0, 30, 49], "mean_distance_from_B_to_its_3_nearest_O_Å": [1.472, 1.473, 1.473, 1.474, 1.475], "mean_distance_from_N_to_its_1_nearest_B_Å": [1.529, 1.53, 1.53, 1.531, 1.532]}, "(+1/0)_between_different_centres_above_the_valence_band_eV": [2.671, 2.506, 2.33, 2.135, 1.905], "(0/-1)_above_the_valence_band_eV": [3.417, 3.421, 3.427, 3.429, 3.42]}, "uniaxial_stress_along_[1 0 0]_unless_another_is_named": {"strain_%": [-1.0, 0.0, 1.0], "stress_GPa": [-0.8, 0.0, 0.8], "volume_change_per_unit_strain": 0.89, "band_gap_eV": [7.733, 7.702, 7.657], "rise_of_the_valence_top_beyond_its_mean_slope_meV": [0, 0, 13], "charge_+1": {"direction": ["[1 0 0]", null, "[0 1 0]"], "change_in_formation_energy_meV": [-204, 0, 57], "the_same_at_the_conduction_band_meV": [-173, 0, 12], "mean_distance_from_N_to_its_1_nearest_O_Å": [1.32, 1.322, 1.324], "mean_distance_from_B_to_its_2_nearest_O_Å": [1.327, 1.327, 1.327]}, "charge_0": {"direction": ["[0 1 0]", null, "[1 0 0]"], "change_in_formation_energy_meV": [-29, 0, 4], "mean_distance_from_B_to_its_3_nearest_O_Å": [1.424, 1.425, 1.424], "mean_distance_from_N_to_its_1_nearest_B_Å": [1.651, 1.648, 1.658]}, "charge_-1": {"direction": ["[0 1 0]", null, "[1 1 0]"], "change_in_formation_energy_meV": [-31, 0, -13], "mean_distance_from_B_to_its_3_nearest_O_Å": [1.473, 1.473, 1.474], "mean_distance_from_N_to_its_1_nearest_B_Å": [1.531, 1.53, 1.53]}, "(+1/0)_between_different_centres_above_the_valence_band_eV": [2.504, 2.33, 2.276], "(0/-1)_above_the_valence_band_eV": [3.425, 3.427, 3.41]}}, "run_times": ["HSE06 relaxation and search for lower states of the perfect supercell, in the DFT code (144 atoms): 24 s on one H200.", "HSE06 relaxation and search for lower states, in the DFT code, 3 runs (144 atoms): 28 to 31 s each on one H100.", "HSE06 relaxations and searches for lower states under strain of the perfect supercell, in the DFT code, 2 runs (144 atoms): 36 to 37 s each on one H100.", "HSE06 relaxations and searches for lower states under strain of the perfect supercell, in the DFT code, 3 runs (144 atoms): 38 to 68 s each on one H200.", "HSE06 relaxations and searches for lower states under strain, in the DFT code, 3 runs (144 atoms): 127 to 173 s each on one H100.", "DD-r²SCAN relaxation and search for lower states of the perfect supercell, in the DFT code (144 atoms): 47 s on one H200.", "DD-r²SCAN relaxation and search for lower states, in the DFT code, 3 runs (144 atoms): 41 to 54 s each on one H100.", "r²SCAN relaxation and search for lower states of the perfect supercell, in the DFT code (144 atoms): 97 s on 8 vCPUs (AMD EPYC).", "r²SCAN relaxation and search for lower states, in the DFT code, 3 runs (144 atoms): 190 to 283 s each on 8 vCPUs (AMD EPYC 9755)."]}